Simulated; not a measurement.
{"property": "local vibrational modes of a defect", "host": "hexagonal La₂O₃", "formula": "La2O3", "defect": "Zr on a site of La paired with an interstitial O", "symbol": "Zr_La–O_i", "charge": "-1", "space_group_of_the_host": "P-3m1", "series": ["Local modes of an interstitial O paired with another defect, in hexagonal La₂O₃", "Local modes of Zr_La–O_i in hexagonal La₂O₃, by charge", "Local modes of Zr_La–O_i(-1) across hosts"], "method": "Every value is calculated by DFT, and not measured, in the plane-wave PAW program VASP 6.6.1, and is in the meta-GGA r²SCAN unless it's under another method's name. The cell has 70 sites, on the lattice of r²SCAN in our DFT code, with one mean-value k-point, a cutoff of 500 eV and the PAW files La_GW, O_GW_new and Zr_sv_GW. Its charge has a uniform background, and its forces no correction for that. Each run began with a rough one in PBEsol, from neutral atoms, whose mismatch in charge can set off a BRMIX warning there. The form and spin that it starts from were the lowest at this charge in HSE06, in a search of many sites, shapes and spins in our DFT code, on an earlier build, in which this charge is stable for some Fermi levels. That leaves out states whose carrier spreads into the host's bands. Such a search misses a lower form in about 4% of cases. r²SCAN relaxed that start, and moved the light atom (O#1) by ±0.02 Å along three axes. The other force constants began as the perfect supercell's in r²SCAN, with guessed springs for new bonds. Those that a local mode needs were then calculated, by further moves along it, until at least 95% of it lay along calculated moves. That analysis is by our own code. To compare methods, the screened hybrid HSE06 and the GGAs PBEsol and RPBE were each set to relax the defect in that cell, and to move it there along the highest of those modes, up to three (only the highest of a degenerate set), allowing for a small change in their shape. As a check, r²SCAN did the same in a larger cell, of 120 sites. All keep that one lattice. Each method's own would change its values. There is no dispersion term, spin–orbit coupling, temperature or zero-point expansion of the lattice.", "lab_check": "For modes of heavier atoms, r²SCAN passed a check against 45 measured lines in semiconductors, with none in an oxide. It found no mode for one. Its harmonic values of the rest were 2.0% off on average and 9% at worst, and its changes between defects in one host were 8% off, with the right sign in 269 of the 270 that were over 3%. HSE06 was about 2% off, and PBEsol and RPBE 3 to 4% too low. Over both H and heavier atoms, 45 isotope shifts were 4.6% off. Most of the measured lines were read in abstracts, reviews and tables, and no mode in a gap of the host's bands was among them.", "known_error": "In 95 defects in oxides, nitrides and other crystals with wide gaps, a cell of about twice this size changed local modes by 0.5% on average and 2.6% at most, but for one that relaxed otherwise. A 2×2×2 k-mesh changed those of about 120 defects by 0.2% on average and 3% at most. Harder PAW files at 950 eV changed 115 defects' modes by 0.5% on average and 7% at most. Moving every atom changed three defects' by at most 0.2%. A mode near a band's edge can count as local in one cell and not in another, and one can be missed if it's weakly localised, above all in a gap, or if it lies mostly on a displaced neighbour. Under 1,000 cm⁻¹ HSE06's values, which come from its forces, are now and then rough. ", "definitions": "A local mode here lies outside the perfect crystal's phonon bands (over 1% above their top, or in a gap and 2.5% clear of them), and has at least 30% of its kinetic energy on the light atoms and their neighbours. The defect's other atoms may have modes of their own, which are given apart, and only where they were calculated and lie over 2% above the bands. The point group is that of the atoms within about 3 Å of the defect, to 0.05 Å. Modes that it makes degenerate are given as one, at their mean, since the cell's shape and its k-points can split them, and can lower the point group too. Wavenumbers are harmonic unless they're called anharmonic, and are for each element's commonest isotope. Whether a mode shows in infrared absorption or Raman scattering isn't calculated. A light atom's force constants and own wavenumbers are with every other atom held, along its three principal axes, and aren't lines of a spectrum. Its quartiles are those of the wavenumbers among which its kinetic energy along that axis is shared once all atoms move. Inside the host's bands these are rough, since they rest mostly on the perfect crystal's force constants, and are no sharp lines. A small v is a vacancy.", "structure_in_r²SCAN": {"shape": "One Zr lies 0.33 Å from a 7-fold site of La, with 5 O at 1.93 to 2.27 Å. One O lies between the sites, with 1 Zr at 1.93 Å, 7 O at 2.43 to 3.04 Å and 3 La at 2.55 to 2.56 Å. Those two atoms are 1.93 Å apart.", "point_group": "C3, but within 0.15 Å of C3v", "atoms_Å": {"O#1": "0.000 0.000 0.000", "Zr#2": "-0.015 0.019 -1.930", "O#3": "-0.013 0.020 2.427", "La#4": "-0.014 -2.149 1.371", "La#5": "-1.847 1.105 1.367", "La#6": "1.887 1.061 1.358", "O#7": "2.440 -1.344 -0.136", "O#8": "-0.060 2.785 -0.143", "O#9": "-2.413 -1.393 -0.152", "O#10": "-0.024 -2.003 -2.238", "O#11": "1.742 1.019 -2.232", "O#12": "-1.766 1.033 -2.252"}, "largest_force_left_eV/Å": 0.006}, "electrons_in_r²SCAN": {"net_spin_μB": 0, "least_gap_within_one_spin_at_the_k_point_eV": 4.1, "energies_of_other_net_spins_above_it_unrelaxed_eV": {"2 μB": 4.16}}, "top_of_the_host's_phonon_bands_in_r²SCAN": "552 cm⁻¹, from the force constants of a perfect cell of 120 sites. Those lack the long-range field of the longest longitudinal optical waves, which may lie higher, or in a gap. Without that field a gap among the optical bands can also close, and a mode in it then isn't listed.", "local_modes": [{"r²SCAN_wavenumber_cm⁻¹": 742, "degeneracy": 1, "lies": "34% above the host's phonon bands", "motion": "O#1 moves to and fro between Zr#2 and O#3, lengthening one distance as it shortens the other: an asymmetric stretch.", "shares_of_its_kinetic_energy": {"O#1": 0.67, "O#3": 0.12, "Zr#2": 0.04, "O#10": 0.04, "O#11": 0.04, "O#12": 0.04}, "moves_for_a_longest_of_1": {"O#1": "0.00 0.00 -1.00", "Zr#2": "0.00 0.00 0.11", "O#3": "0.00 0.00 0.43", "O#10": "0.00 0.25 0.01", "O#11": "-0.21 -0.12 0.01", "O#12": "0.21 -0.12 0.01"}, "changes_of_bonds_with_those_moves": {"O#1–Zr#2": -1.11, "O#1–O#3": 1.43, "O#1–La#4": 0.54, "O#1–La#5": 0.53, "O#1–La#6": 0.53, "O#1–O#10": -0.92, "O#1–O#11": -0.92}, "direction_of_O#1's_move": "0° from the c axis", "isotopes_in_r²SCAN": [{"change": "¹⁸O in place of ¹⁶O at O#1", "wavenumber_cm⁻¹": 715, "shift_cm⁻¹": -27.4}, {"change": "¹⁸O in place of ¹⁶O at O#3", "wavenumber_cm⁻¹": 737, "shift_cm⁻¹": -4.6}], "by_method_cm⁻¹": {"r²SCAN": 742, "HSE06": 747, "PBEsol": 712, "RPBE": 724, "r²SCAN in the larger cell": 737}, "methods'_range_as_%_of_their_mean": 4.9}, {"r²SCAN_wavenumber_cm⁻¹": 616, "degeneracy": 1, "lies": "12% above the host's phonon bands", "motion": "It's mostly a motion of other atoms, with under a tenth of its kinetic energy on O#1.", "shares_of_its_kinetic_energy": {"O#3": 0.31, "O#11": 0.17, "O#10": 0.17, "O#12": 0.16}, "moves_for_a_longest_of_1": {"O#1": "0.01 -0.01 -0.06", "Zr#2": "-0.01 0.00 0.07", "O#3": "0.02 -0.01 1.00", "O#7": "0.12 -0.06 -0.02", "O#8": "0.00 0.15 -0.01", "O#9": "-0.13 -0.08 0.00", "O#10": "0.00 -0.73 -0.13", "O#11": "0.64 0.37 -0.14", "O#12": "-0.62 0.36 -0.13"}, "changes_of_bonds_with_those_moves": {"O#1–Zr#2": -0.13, "O#1–O#3": 1.06, "O#1–O#7": 0.12, "O#1–O#8": 0.15, "O#1–O#9": 0.15, "O#1–O#10": 0.54, "O#1–O#11": 0.55}, "by_method_cm⁻¹": {"r²SCAN": 616, "HSE06": 620, "PBEsol": 593, "RPBE": 602, "r²SCAN in the larger cell": 618}, "methods'_range_as_%_of_their_mean": 4.4}], "light_atoms_in_r²SCAN": [{"atom": "O#1", "neighbours_Å": {"Zr#2": 1.93, "O#3": 2.427, "La#4": 2.549, "La#5": 2.55, "La#6": 2.556, "O#7": 2.788, "O#8": 2.789, "O#9": 2.79, "O#10": 3.003, "O#11": 3.01}, "principal_axes": [{"axis": "0.00 -0.01 1.00", "force_constant_eV/Å²": 25.1, "own_wavenumber_cm⁻¹": 653, "quartiles_cm⁻¹": [550, 740, 740]}, {"axis": "0.39 0.92 0.00", "force_constant_eV/Å²": 4.83, "own_wavenumber_cm⁻¹": 287, "quartiles_cm⁻¹": [160, 240, 370]}, {"axis": "0.92 -0.39 -0.01", "force_constant_eV/Å²": 4.77, "own_wavenumber_cm⁻¹": 285, "quartiles_cm⁻¹": [190, 240, 370]}]}], "bonds_by_method_Å": {"O#1–Zr#2": {"r²SCAN": 1.93, "HSE06": 1.924, "PBEsol": 1.935, "RPBE": 1.935, "r²SCAN in the larger cell": 1.938}}, "host_crystal": {"primitive_cell_Å": ["3.9352 0.0000 0.0000", "-1.9676 3.4080 0.0000", "0.0000 0.0000 6.1270"], "supercell_matrices": {"70 sites": [[2, -1, 0], [-1, -3, -1], [1, 3, -1]]}}, "run_times": ["r²SCAN relaxation, force constants and local modes, in VASP, in the small cell (71 atoms): 15,855 s on 16 vCPUs (AMD EPYC).", "HSE06 relaxation and displacements, in VASP, in the small cell (71 atoms): 6,191 s on 32 vCPUs (AMD EPYC).", "PBEsol relaxation and displacements, in VASP, in the small cell (71 atoms): 2,559 s on 16 vCPUs (Intel Xeon).", "RPBE relaxation and displacements, in VASP, in the small cell (71 atoms): 1,858 s on 16 vCPUs (AMD EPYC).", "r²SCAN relaxation and displacements, in VASP, in the main cell (121 atoms): 13,339 s on 16 vCPUs (AMD EPYC).", "r²SCAN single point at another spin, in VASP, in the small cell (71 atoms): 455 s on 16 vCPUs (AMD EPYC)."]}